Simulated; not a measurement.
{"formula": "Ra2CePdO6", "space_group": "Fm-3m", "property": "effective masses", "method": {"name": "r²SCAN without spin–orbit coupling or phonons, as the bare bands' conductivity masses, averaged over each edge's carriers at 300 K", "program": "The DFT code and BoltzTraP2 26.3.1"}, "notes": ["The distance to the next band is the least at one k-point, among the states within 0.1 eV of the edge.", "Spin–orbit coupling on its heavy atoms can change the masses markedly.", "The remaining notes are on the crystal's structure and ground state.", "Nearly all the compounds of Ra from which the hull is built are copies of like elements' compounds, so a missing competing phase is likelier than usual.", "In our tests on compounds of Rh, Ir, Pd, Pt or Au with oxygen or a halogen, the gap in r²SCAN was typically 30 to 50% narrower than HSE06's, which may itself be too wide."], "caution": "Some of these results are doubtful; see the notes after them.", "structure": {"cell": {"a": 8.493}, "sites": [["Ra", "8c", 0.25, 0.25, 0.25], ["Ce", "4a", 0, 0, 0], ["Pd", "4b", 0.5, 0.5, 0.5], ["O", "24e", 0.2613, 0, 0]], "relaxed_in": "r²SCAN", "starting_structure": "a guess, made by putting other elements into another crystal's structure, with its cell estimated from like compounds, by learned potentials and a fit to DFT's volumes"}, "values": {"electron_mass_mₑ": 7.4, "electron_density_of_states_mass_mₑ": 19, "effective_density_of_conduction_states_at_300_K_per_cm3": 2.2e+21, "conduction_bottom_at": "X", "distance_to_the_next_conduction_band_eV": 0.0, "hole_mass_mₑ": 3.7, "hole_density_of_states_mass_mₑ": 12, "effective_density_of_valence_states_at_300_K_per_cm3": 1e+21, "valence_top_at": "X", "distance_to_the_next_valence_band_eV": 0.0}, "ground_state": {"method": "r²SCAN", "program": "dft", "energy_above_hull_meV_per_atom": 0, "magnetic_order": "none"}, "notes_on_the_results": {"notes": ["Two bands meet at the valence top, to within 5 meV.", "The conduction band may be cerium's 4f, which r²SCAN misplaces."], "on_the_method": {"known_error": "We have no test on bands as narrow as its electrons' and holes', whose masses depend strongly on the functional, and whose real carriers often hop as small polarons."}}, "run_times": {"this_property": ["r²SCAN single point with band energies, 4 runs (10 atoms, 4×4×4 k-mesh): from 5 s (bands at 20 k-points) to 11 s (bands at 120 k-points) on 4 vCPUs (AMD EPYC), summing to 30 s.", "r²SCAN single point with band energies, 2 runs (10 atoms, 4×4×4 k-mesh, bands at 320 k-points): 15 to 21 s each on 16 vCPUs (Intel Xeon).", "BoltzTraP2, band interpolation and Boltzmann transport (10 atoms, 9 bands, 185 irreducible k-points): 8 s on 4 vCPUs (AMD EPYC).", "Together these used 12 vCPU-minutes."]}}